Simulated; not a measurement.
{"series": "Pd in place of Al at the dislocations of Al", "what_changes": "the dislocation", "about": "These values are gathered from the members' own records, and the series may have further members that aren't given here. A pair of members is compared in the methods that have both. The methods disagree on it if two put it in opposite orders, each by more than any stated margin, and it's otherwise too close to tell if one is within that margin. Signs are counted likewise. A percentage is null where the mean size is within the margin. Agreement between methods doesn't show that they're right.", "quantities": [{"quantity": "the binding energy at the best place found, in eV (positive for attraction)", "methods_and_checks": ["Plane-wave PAW DFT, on periodic arrays of dislocations 1 to 4 nm apart. PBEsol relaxed the structures, or RPBE those of Fe, Co and Ni, and the other methods are single points. This kind of calculation narrowly missed its check against measurements. r²SCAN gave 9 of 13 bindings within a factor of 1.5 (median error 18%), while H in Al, N in Fe, O in Ta and Ag in Al were 36 to 70% too weak. Differences between like cases had 13 of 16 signs right, but a median error of 53%, where 50% was allowed. That covers only the hosts Al, Fe, Ni, Cu, Ag, Ta and W."], "members": [{"member": "1/2⟨110⟩ 60° dislocation", "PBEsol": 0.19, "r²SCAN": 0.16, "RPBE": 0.16}, {"member": "1/2⟨110⟩ edge dislocation", "PBEsol": 0.19, "r²SCAN": 0.18, "RPBE": 0.16}], "agreement": {"margin": 0.03, "all methods": {"on_each_member's_sign": {"agree": 2, "disagree": 0}, "on_each_pair's_order": {"agree": 0, "disagree": 0, "too_close_to_tell": 1}}, "r²SCAN against PBEsol": {"on_each_member's_sign": {"agree": 2, "disagree": 0}, "on_each_pair's_order": {"agree": 0, "disagree": 0, "too_close_to_tell": 1}, "mean_difference": -0.02, "mean_absolute_difference_as_percent_of_the_mean_size": 10.5, "mean_absolute_difference_in_changes_between_members_as_percent_of_their_mean_size": null}, "RPBE against PBEsol": {"on_each_member's_sign": {"agree": 2, "disagree": 0}, "on_each_pair's_order": {"agree": 0, "disagree": 0, "too_close_to_tell": 1}, "mean_difference": -0.03, "mean_absolute_difference_as_percent_of_the_mean_size": 15.8, "mean_absolute_difference_in_changes_between_members_as_percent_of_their_mean_size": null}}}]}